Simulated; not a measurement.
{"material": "Fd-3m SrPd₂(111) on P6₃/mmc GaSe(0001)", "family": "metals on semiconductors and insulators", "design": {"substrate": "GaSe P6_3/mmc", "film": "SrPd2", "fit": 1}, "method": "One abrupt interface between two stoichiometric slabs in vacuum, at 0 K, with the film strained to the substrate. Indices are on the axes of each space group's standard setting. Each crystal was relaxed beforehand in r²SCAN+rVV10 in VASP. The learned potential PET-MAD ranked its faces and endings, and with D3 chose the arrangement, and but for magnetic metals and some other magnets set the film's thinning and inner displacements and each slab's far face, which DFT holds as they are. r²SCAN+rVV10 in our DFT code (PAW, 480 eV, dipole correction) relaxed up to 6 Å on each side of the interface, and the same atoms of each slab alone, for up to three pairs of endings. The values are those of the pair with the highest work of separation less the cost of its two cuts, which is the potential's less what the bare slabs gain in DFT. Band edges are those of the unstrained bulk crystals in HSE06, plus any spin–orbit shift from r²SCAN in VASP, lined up by the atoms' potentials in each slab's middle, and followed to the interface along any field there.", "check_against_measurements": {"summary": "The barriers were compared with published measurements on 249 pairs, whatever face was measured and with a pair's two barriers related by its measured gap, and were 0.45 eV off for electrons and 0.53 for holes (root mean square), with the largest misses on wide gaps. Their differences between two substrates under one metal beat predicting none, though for electrons only narrowly without the gaps of over 5 eV, but those between two metals on one substrate didn't: they were 0.44 eV off against 0.38, though 70% of those measured at 0.2 eV or more had the right sign. The works were compared with those of 62 pairs, mostly from liquid drops on ceramics or glass and then raised by 28% (the median by which the solid metals' calculated surface energies exceed their liquids' measured surface tensions), and were 0.76 J/m² too high on average, most of all on nitrides, SiC and diamond, and their differences were worse than predicting none (1.04 against 0.54 J/m²). The dipole is unchecked. Where two metals' barriers were calculated to differ by 0.65 eV or more, the measured difference was typically a third of that, so a ranking of metals is the calculation's, and may not hold in real contacts. The 25 electron barriers that were calculated at 0.6 eV or less, with 1.5 eV or more for holes, were 0.5 eV too low on average. About a fifth of the library was added after this comparison: most of its magnets, ordered alloys and semimetals, every crystal of over 24 atoms, and those with Pr, Nd or a noble gas. Eleven electron barriers with those metals, seven of them Cr's, were then 0.77 eV off, or 0.43 without Cr on BN, which was 2.2 eV too low. Three more were stopped unfinished.", "properties": {"electron barrier": {"bar": "missed, with an error in a change of substrate of 0.63 eV, against a bar of 0.40 and 1.31 for predicting no change", "least_change_taken_as_resolved": "0.65 eV"}, "hole barrier": {"bar": "missed, with an error in a change of substrate of 0.80 eV, against a bar of 0.40 and 1.71 for predicting no change", "least_change_taken_as_resolved": "0.8 eV"}}, "failed": {"a barrier's change between two metals on one substrate": "an error of 0.44 eV, against a bar of 0.40 and 0.38 for predicting no change", "work of separation": "an error in a change of 1.04 J/m², against a bar of 0.45 and 0.54 for predicting no change"}}, "known_limit": "Against measurements of liquid metals on crystals with a gap, this method's works of separation did worse than predicting no change. They are those of ideal, clean faces, and can be many times the measured ones, above all on diamond, SiC and nitrides.", "warnings": ["Nothing tests how far the two crystals would react in time, or whether this interface could be grown. Other faces, endings or oxygen contents can give very different values."], "caution": "Some of these results are doubtful; see the notes after them.", "substrate": {"formula": "GaSe", "space_group": "P6_3/mmc", "lattice_lengths_A": [3.757, 3.757, 16.024], "face": "(0001)", "cells_in_the_ending": 1, "outer_planes_before_relaxing": "Se, Ga at 1.2 Å", "on_the_relaxed_bare_face": "each element's outermost atom lies at a depth of 0.0 Å for Se and 1.2 Å for Ga", "hse06_gap_eV": 1.79, "r2scan_rvv10_gap_without_spin_orbit_coupling_eV": 1.41, "spin_orbit_coupling_included": true, "bare_ionisation_energy_eV": 5.44, "bare_electron_affinity_eV": 3.64}, "film": {"formula": "SrPd2", "space_group": "Fd-3m", "lattice_lengths_A": [7.834, 7.834, 7.834], "face": "(111)", "cells_in_the_ending": 1, "outer_planes_before_relaxing": "Pd, Sr at 0.6 Å, Pd₃ at 2.3 Å", "on_the_relaxed_bare_face": "each element's outermost atom lies at a depth of 0.0 Å for Pd and 0.3 Å for Sr", "note": "The lattice lengths are the unstrained crystal's, and the bare levels the strained film's.", "bare_work_function_eV": 2.83}, "fit": "3 cells of SrPd₂(111) on 7 of GaSe(0001), with [11-2] along [5-4-10], in 85.6 Å² and 138 atoms; the film is strained by +3.6% and +3.6% in the plane and −3.0% along its normal", "values": {"electron_barrier_eV": 0.17, "hole_barrier_eV": 1.62, "work_of_separation_J_per_m2": 0.87, "shortest_distance_across_A": 2.44, "interface_dipole_eV": -0.98}, "standard_errors": {"electron_barrier_eV": 0.2, "hole_barrier_eV": 0.2, "interface_dipole_eV": 0.2}, "definitions": {"electron_barrier_eV": "The substrate's conduction edge less the Fermi level.", "hole_barrier_eV": "The Fermi level less the substrate's valence edge.", "work_of_separation_J_per_m2": "The energy to part the interface into two relaxed slabs, with the film still strained.", "shortest_distance_across_A": "The shortest distance between an atom of the substrate and one of the film.", "interface_dipole_eV": "How far joining raises the film's levels against the substrate's, from where a common vacuum level puts them.", "standard_errors": "Rough allowances for tied endings, a field in a slab, charge in r²SCAN's bands or a semimetal's gap on the k-mesh. They aren't statistical, and leave out the method's own error."}, "search": ["the learned potential PET-MAD, with D3's dispersion, relaxed 32 placings of 2 pairs of endings, and has a work of separation of 0.98 J/m² for this one", "GaSe ends, before relaxing and in one cell of its face, in Se, Ga at 1.2 Å", "SrPd₂ ends, before relaxing and in one cell of its face, in Pd, Sr at 0.6 Å, Pd₃ at 2.3 Å"], "other_endings": ["in the same DFT with SrPd₂ ending in Sr, Pd₃ at 1.7 Å, which ranks 0.35 J/m² behind: electron barrier 0.06 eV, hole barrier 1.73 eV, dipole −1.75 eV and work of separation 0.52 J/m², with a bare work function of 1.95 eV for SrPd₂ and Sr–Se nearest across (its joined cell's furthest atom, of Sr, moved 0.29 Å; less sure, for charge in r²SCAN's own bands)"], "bonding": "shortest distance across 2.44 Å (Pd–Se, the film's atom first); contacts within 1.17 times their covalent radii and 0.7 Å of both atoms' shortest: Pd–Se 3.5 per nm² at 2.44–2.48 Å, Sr–Se 4.7 per nm² at 3.02–3.37 Å", "structure": {"cell_A": [[-1.879, 9.762, 0.0], [-7.515, -6.508, 0.0], [0.0, 0.0, 50.4]], "symbols": "Se Ga Ga Se Se Ga Ga Se Se Ga Ga Se Se Ga Ga Se Se Ga Ga Se Se Ga Ga Se Se Ga Ga Se Se Ga Ga Se Se Ga Ga Se Se Ga Ga Se Se Ga Ga Se Se Ga Ga Se Se Ga Ga Se Se Ga Ga Se Se Ga Ga Se Se Ga Ga Se Se Ga Ga Se Se Ga Ga Se Se Ga Ga Se Se Ga Ga Se Se Ga Ga Se Sr Pd Pd Pd Sr Pd Sr Pd Pd Pd Sr Pd Sr Pd Pd Pd Sr Pd Sr Pd Pd Pd Sr Pd Sr Pd Pd Pd Sr Pd Sr Pd Pd Pd Sr Pd Sr Pd Pd Pd Sr Pd Sr Pd Pd Pd Sr Pd Sr Pd Pd Pd Sr Pd", "substrate_atoms": 84, "positions_from_the_learned_potential_A": [[-5.64, -1.08, 7.46], [-3.76, -2.17, 8.62], [-3.76, -2.17, 11.06], [-5.64, -1.08, 12.22], [-3.76, -2.17, 15.48], [-5.64, -1.08, 16.64], [-5.64, -1.08, 19.07], [-3.76, -2.17, 20.23], [-5.64, -1.08, 23.49], [-3.76, -2.17, 24.64], [-3.75, -2.18, 27.1], [-5.63, -1.09, 28.34], [-7.52, 2.17, 7.46], [-5.64, 1.09, 8.62], [-5.64, 1.08, 11.06], [-7.52, 2.17, 12.22], [-5.64, 1.08, 15.48], [-7.52, 2.17, 16.64], [-7.52, 2.17, 19.07], [-5.64, 1.08, 20.23], [-7.52, 2.17, 23.49], [-5.62, 1.08, 24.61], [-5.56, 1.01, 27.05], [-7.51, 2.17, 28.02], [-3.76, 2.17, 7.46], [-1.88, 1.09, 8.62], [-1.88, 1.08, 11.06], [-3.76, 2.17, 12.22], [-1.88, 1.08, 15.48], [-3.76, 2.17, 16.64], [-3.76, 2.17, 19.07], [-1.88, 1.08, 20.23], [-3.76, 2.17, 23.49], [-1.88, 1.08, 24.66], [-1.89, 1.06, 27.13], [-3.77, 2.15, 28.35], [-5.64, 5.43, 7.46], [-3.76, 4.34, 8.62], [-3.76, 4.34, 11.06], [-5.64, 5.42, 12.22], [-3.76, 4.34, 15.48], [-5.64, 5.42, 16.64], [-5.64, 5.42, 19.07], [-3.76, 4.34, 20.23], [-5.64, 5.42, 23.49], [-3.76, 4.34, 24.66], [-3.75, 4.35, 27.13], [-5.63, 5.41, 28.35], [-7.52, -4.34, 7.46], [-7.52, 4.34, 8.62], [-7.51, 4.34, 11.06], [-7.52, -4.34, 12.22], [-7.52, 4.34, 15.48], [-7.52, -4.34, 16.64], [-7.52, -4.34, 19.07], [-7.52, 4.34, 20.23], [-7.52, -4.34, 23.49], [-7.52, 4.36, 24.61], [-7.48, 4.43, 27.05], [-7.48, -4.35, 28.34], [-1.88, 5.43, 7.46], [-7.52, -2.17, 8.62], [-7.51, -2.17, 11.06], [-1.88, 5.42, 12.22], [-7.52, -2.17, 15.48], [-1.88, 5.42, 16.64], [-1.88, 5.42, 19.07], [-7.52, -2.17, 20.23], [-1.88, 5.42, 23.49], [-7.52, -2.17, 24.65], [-7.5, -2.18, 27.12], [-1.88, 5.45, 28.36], [-1.88, -1.08, 7.46], [-1.88, 7.6, 8.62], [-1.88, 7.59, 11.06], [-1.88, -1.08, 12.22], [-1.88, 7.59, 15.48], [-1.88, -1.08, 16.64], [-1.88, -1.08, 19.07], [-1.88, 7.59, 20.23], [-1.88, -1.08, 23.49], [-1.9, 7.58, 24.61], [-1.96, 7.56, 27.05], [-1.87, -1.1, 28.36], [-1.35, 0.06, 42.94], [-5.12, -3.21, 41.4], [-4.18, -0.46, 41.4], [-4.15, 7.1, 41.4], [-1.36, 0.06, 39.65], [-3.86, -2.11, 39.22], [-4.49, 1.14, 38.71], [-2.6, -1.03, 37.03], [-1.67, 1.69, 37.03], [-5.42, -1.57, 37.03], [-4.48, 1.13, 35.33], [-1.35, 0.04, 34.86], [-3.86, -2.11, 34.29], [-7.62, -5.38, 32.73], [-2.92, 8.17, 32.68], [-2.9, 0.58, 32.71], [-3.82, -2.13, 30.86], [-6.4, -4.3, 30.59], [-5.11, 4.39, 42.94], [-8.88, 1.13, 41.4], [-7.93, 3.88, 41.4], [-6.03, 1.68, 41.4], [-5.11, 4.4, 39.65], [-7.61, 2.23, 39.22], [-6.37, -4.28, 38.71], [-6.36, 3.31, 37.03], [-5.42, 6.03, 37.03], [-9.18, 2.77, 37.03], [-6.36, -4.26, 35.34], [-5.11, 4.41, 34.86], [-7.61, 2.24, 34.36], [-3.85, 5.48, 32.7], [-4.79, 2.79, 32.72], [-6.67, 4.96, 32.69], [-7.6, 2.24, 31.03], [-2.54, 6.53, 30.57], [-6.99, -1.03, 42.94], [-3.25, 2.21, 41.4], [-2.3, 4.96, 41.4], [-7.91, -3.74, 41.4], [-6.99, -1.03, 39.65], [-1.98, 3.31, 39.22], [-2.61, 6.56, 38.71], [-8.24, -2.11, 37.03], [-7.3, 0.6, 37.03], [-3.55, 3.86, 37.03], [-2.61, 6.56, 35.33], [-6.97, -1.01, 34.86], [-1.98, 3.31, 34.3], [-5.71, 0.05, 32.67], [-6.65, -2.64, 32.71], [-8.53, -0.5, 32.72], [-1.94, 3.3, 30.88], [-4.45, 1.19, 30.58]], "relaxed_positions_A": [[-5.64, -1.08, 7.46], [-3.76, -2.17, 8.62], [-3.76, -2.17, 11.06], [-5.64, -1.08, 12.22], [-3.76, -2.17, 15.48], [-5.64, -1.08, 16.64], [-5.64, -1.08, 19.07], [-3.76, -2.17, 20.23], [-5.64, -1.08, 23.49], [-3.76, -2.17, 24.64], [-3.76, -2.17, 27.08], [-5.64, -1.07, 28.3], [-7.52, 2.17, 7.46], [-5.64, 1.09, 8.62], [-5.64, 1.08, 11.06], [-7.52, 2.17, 12.22], [-5.64, 1.08, 15.48], [-7.52, 2.17, 16.64], [-7.52, 2.17, 19.07], [-5.64, 1.08, 20.23], [-7.52, 2.17, 23.49], [-5.62, 1.08, 24.62], [-5.57, 1.04, 27.04], [-7.52, 2.18, 28.02], [-3.76, 2.17, 7.46], [-1.88, 1.09, 8.62], [-1.88, 1.08, 11.06], [-3.76, 2.17, 12.22], [-1.88, 1.08, 15.48], [-3.76, 2.17, 16.64], [-3.76, 2.17, 19.07], [-1.88, 1.08, 20.23], [-3.76, 2.17, 23.49], [-1.88, 1.09, 24.68], [-1.87, 1.09, 27.14], [-3.79, 2.11, 28.38], [-5.64, 5.43, 7.46], [-3.76, 4.34, 8.62], [-3.76, 4.34, 11.06], [-5.64, 5.42, 12.22], [-3.76, 4.34, 15.48], [-5.64, 5.42, 16.64], [-5.64, 5.42, 19.07], [-3.76, 4.34, 20.23], [-5.64, 5.42, 23.49], [-3.76, 4.34, 24.67], [-3.75, 4.32, 27.13], [-5.65, 5.43, 28.31], [-7.52, -4.34, 7.46], [-7.52, 4.34, 8.62], [-7.51, 4.34, 11.06], [-7.52, -4.34, 12.22], [-7.52, 4.34, 15.48], [-7.52, -4.34, 16.64], [-7.52, -4.34, 19.07], [-7.52, 4.34, 20.23], [-7.52, -4.34, 23.49], [-7.52, 4.36, 24.62], [-7.51, 4.44, 27.04], [-7.46, -4.32, 28.37], [-1.88, 5.43, 7.46], [-7.52, -2.17, 8.62], [-7.51, -2.17, 11.06], [-1.88, 5.42, 12.22], [-7.52, -2.17, 15.48], [-1.88, 5.42, 16.64], [-1.88, 5.42, 19.07], [-7.52, -2.17, 20.23], [-1.88, 5.42, 23.49], [-7.52, -2.17, 24.67], [-7.55, -2.16, 27.13], [-1.93, 5.48, 28.4], [-1.88, -1.08, 7.46], [-1.88, 7.6, 8.62], [-1.88, 7.59, 11.06], [-1.88, -1.08, 12.22], [-1.88, 7.59, 15.48], [-1.88, -1.08, 16.64], [-1.88, -1.08, 19.07], [-1.88, 7.59, 20.23], [-1.88, -1.08, 23.49], [-1.9, 7.59, 24.62], [-1.97, 7.56, 27.05], [-1.88, -1.1, 28.34], [-1.34, 0.06, 42.99], [-5.12, -3.21, 41.44], [-4.17, -0.46, 41.44], [-4.15, 7.1, 41.44], [-1.35, 0.06, 39.69], [-3.85, -2.11, 39.27], [-4.48, 1.14, 38.75], [-2.6, -1.03, 37.08], [-1.66, 1.69, 37.07], [-5.42, -1.57, 37.07], [-4.48, 1.13, 35.35], [-1.35, 0.04, 34.9], [-3.85, -2.11, 34.31], [-7.63, -5.39, 32.75], [-2.92, 8.19, 32.67], [-2.88, 0.58, 32.71], [-3.84, -2.13, 30.86], [-6.46, -4.3, 30.6], [-5.1, 4.39, 42.99], [-8.88, 1.13, 41.44], [-7.93, 3.87, 41.44], [-6.02, 1.68, 41.44], [-5.11, 4.4, 39.69], [-7.61, 2.23, 39.27], [-6.36, -4.28, 38.75], [-6.35, 3.31, 37.08], [-5.42, 6.03, 37.07], [-9.18, 2.77, 37.07], [-6.35, -4.27, 35.36], [-5.11, 4.41, 34.89], [-7.6, 2.23, 34.38], [-3.87, 5.47, 32.7], [-4.79, 2.8, 32.73], [-6.65, 4.95, 32.67], [-7.6, 2.23, 31.04], [-2.54, 6.49, 30.58], [-6.98, -1.03, 42.99], [-3.24, 2.21, 41.44], [-2.29, 4.96, 41.44], [-7.9, -3.75, 41.44], [-6.98, -1.03, 39.69], [-1.97, 3.31, 39.27], [-2.6, 6.56, 38.75], [-8.23, -2.12, 37.08], [-7.29, 0.6, 37.07], [-3.54, 3.86, 37.07], [-2.61, 6.57, 35.35], [-6.97, -1.02, 34.9], [-1.97, 3.31, 34.35], [-5.71, 0.04, 32.66], [-6.65, -2.63, 32.71], [-8.51, -0.5, 32.72], [-1.95, 3.3, 30.94], [-4.41, 1.23, 30.59]], "largest_force_eV_per_A": 0.02}, "notes_on_the_results": {"warnings": ["The Fermi level has reached r²SCAN's own conduction band, whose carriers hold it back, so the barriers are less sure. The edges are read just behind the relaxed atoms."]}, "run_times": ["structure search with the learned potential PET-MAD and D3 (138 atoms): 204 s on 16 vCPUs (AMD EPYC).", "r²SCAN+rVV10 potentials and edges of a bulk crystal in our DFT code (8 atoms): 7 s on 16 vCPUs (Intel Xeon).", "HSE06 band edges of a bulk crystal in our DFT code (8 atoms): 7 s on 16 vCPUs (AMD EPYC).", "r²SCAN+rVV10 relaxation of a slab in our DFT code, 3 runs (84 to 138 atoms): 185 to 832 s each on 16 vCPUs (Intel Xeon).", "r²SCAN+rVV10 single point of a slab in our DFT code, 2 runs (138 atoms): 178 to 566 s each on 60 vCPUs (AMD EPYC, Intel Xeon).", "r²SCAN+rVV10 single point of a slab in our DFT code (84 atoms): 161 s on 16 vCPUs (Intel Xeon).", "r²SCAN+rVV10 relaxation of a slab in our DFT code, 2 runs (54 atoms): 209 to 326 s each on 16 vCPUs (Intel Xeon).", "r²SCAN+rVV10 single point of a slab in our DFT code, 2 runs (54 atoms): 311 to 324 s each on 16 vCPUs (Intel Xeon)."]}